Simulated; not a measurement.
{"formula": "EuPtH6", "space_group": "R-3m", "property": "plasma frequency and Fermi velocity", "method": {"name": "r²SCAN", "program": "The DFT code and BoltzTraP2 26.3.1", "known_error": "In our tests on 28 metals, its plasma frequencies missed the measured ones by 13% in the median and were mostly too high, most of all in the magnets Fe and FeSn, at 1.7 and 2.6 times the measured."}, "notes": ["BoltzTraP2 interpolated the bands from 670 irreducible k-points. The sums over the Fermi surface are at 300 K, without spin–orbit coupling. The plasma frequency is Drude's, unscreened. All electrons are taken to have one mean free path λ, which isn't calculated. Correlations that make electrons heavier are left out.", "r²SCAN puts europium's filled 4f states too high, so the real crystal may be a semiconductor, with no Fermi surface.", "These are the figures of the magnetic order that is given, and can change much with that order.", "The remaining notes are on the crystal's structure and ground state.", "r²SCAN can make the volume of a compound of divalent Eu 5% too small.", "r²SCAN can choose the wrong magnetic order in a metal."], "caution": "Some of these results are doubtful; see the notes after them.", "structure": {"cell": {"a": 4.742, "c": 12.27}, "sites": [["Eu", "3a", 0, 0, 0], ["Pt", "3b", 0, 0, 0.5], ["H", "18h", 0.165, 0.835, 0.4255]], "relaxed_in": "r²SCAN", "starting_structure": "a guess, made by putting other elements into another crystal's structure, and relaxing or resizing it with learned potentials"}, "values": {"plasma_frequency_eV": 0.48, "rms_fermi_velocity_1e5_m_per_s": 1.82, "resistivity_times_mean_free_path_1e-16_ohm_m2": 545, "lowest_plasma_frequency_eV": 0.47, "highest_plasma_frequency_eV": 0.49, "resistivity_times_mean_free_path_along_best_axis_1e-16_ohm_m2": 510, "resistivity_times_mean_free_path_along_worst_axis_1e-16_ohm_m2": 564, "spin_polarisation_of_current_percent": 100}, "ground_state": {"method": "r²SCAN", "program": "dft", "energy_above_hull_meV_per_atom": 0, "magnetic_order": "ferromagnetic", "kind_of_order_is_decided_in_this_method": false}, "notes_on_the_results": {"notes": ["The plasma frequency is 0.47 eV in the ab plane and 0.49 along c, with a root mean square of 0.48.", "The resistivity times λ is 564 × 10⁻¹⁶ Ω m² in the ab plane and 510 along c, with a harmonic mean of 545.", "The mean plasma frequency is 0.48 eV for the majority spin and 0.00 eV for the minority spin, which add in squares. In these sums the two spins have 0.03 and 0.00 states per eV and atom. With one relaxation time, the current's spin polarisation is 100%, in favour of the majority spin.", "In this method it has few carriers, whose number rests on a slight overlap of the bands, so these figures are only rough.", "The remaining notes are on the crystal's structure and ground state.", "The magnetic order is undecided, since the lowest states are too close to rank with confidence.", "r²SCAN puts europium's filled 4f states too high, which often closes a gap, and then makes its magnetic order unreliable. In that functional the crystal's electrons nearly fill whole bands, so the real one may well be a semiconductor.", "Spin–orbit coupling takes the ground state's density of states at the Fermi level from 0.04 to 0.23 per eV per atom."]}, "run_times": {"this_property": ["r²SCAN single point with band energies, 5 runs (8 atoms, 1,296 k-points, spin-polarised): from 6 s (bands at 320 k-points) to 20 s (bands at 670 k-points) on 16 vCPUs, summing to 48 s.", "BoltzTraP2, band interpolation and Boltzmann transport, 3 runs (8 atoms, 9 bands): from 8 s (670 irreducible k-points) to 11 s (111 irreducible k-points) on 4 vCPUs (AMD EPYC), summing to 29 s.", "Together these used 15 vCPU-minutes."]}}